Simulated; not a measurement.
{"formula": "Sr7Y6F31", "space_group": "R3", "property": "Bader charges", "method": {"name": "r²SCAN, with Bader's analysis of the density", "program": "our DFT code", "known_error": "In our tests on over 100 crystals, our DFT code's and VASP's mean charges of an element differed by 0.01 e in the median, and by about 0.3 e at most, in perchlorates, where our DFT code's match a calculation with all the electrons."}, "notes": ["Sites are numbered by element in the order of the structure's list, and are given only where an element's atoms differ by 0.05 e or more.", "A Bader charge is not an oxidation state: in a salt it's usually smaller, and in an alloy it also counts how the atoms share the space.", "Our own script averages the atoms' charges, and gives any maximum of the density on a bond between two like atoms of a non-metal or metalloid to those atoms.", "The remaining notes are on the crystal's structure and ground state.", "r²SCAN can choose the wrong magnetic order, or give one to a crystal that really has none."], "caution": "The crystal's structure or ground state is in some doubt; see the notes after the results.", "structure": {"cell": {"a": 14.385, "c": 9.89}, "sites": [["Sr", "3a", 0, 0, 0], ["Sr", "9b", 0.0097, 0.5752, 0.6802], ["Sr", "9b", 0.1007, 0.3427, 0.6718], ["Y", "9b", 0.0512, 0.1784, 0.3293], ["Y", "9b", 0.1827, 0.1302, 0.6896], ["F", "3a", 0, 0, 0.4016], ["F", "9b", 0.0208, 0.5776, 0.9317], ["F", "9b", 0.0288, 0.6035, 0.4287], ["F", "9b", 0.0407, 0.1441, 0.7699], ["F", "9b", 0.0512, 0.8382, 0.5096], ["F", "9b", 0.0508, 0.185, 0.0941], ["F", "9b", 0.0906, 0.3624, 0.9231], ["F", "9b", 0.1081, 0.3532, 0.4192], ["F", "9b", 0.1525, 0.1092, 0.2484], ["F", "9b", 0.1718, 0.4542, 0.1748], ["F", "9b", 0.1878, 0.1362, 0.9245]], "relaxed_in": "r²SCAN", "starting_structure": "a guess, made by putting other elements into another crystal's structure, and relaxing or resizing it with learned potentials"}, "values": {"mean_charges_e": {"Sr": 1.74, "Y": 2.31, "F": -0.84}, "charges_of_unlike_sites_e": {"Y1": 2.41, "Y2": 2.21}, "mean_basin_volumes_Å3": {"Sr": 15.8, "Y": 12.5, "F": 13.0}}, "ground_state": {"method": "r²SCAN", "program": "our DFT code", "energy_above_hull_meV_per_atom": 11, "magnetic_order": "ferromagnetic", "kind_of_order_is_decided_in_this_method": false}, "notes_on_the_results": {"notes": ["The remaining notes are on the crystal's structure and ground state.", "The crystal's relaxation moved far from the starting structure.", "The magnetic order is undecided, since no order with opposed spins was tried.", "Where a spin is spread over several atoms, as here, the gap in r²SCAN was typically about half of HSE06's in our tests."]}, "run_times": {"this_property": ["Our DFT code, r²SCAN single point with Bader charges (44 atoms, 80 k-points, spin-polarised): 2.8 min on 16 vCPUs (Intel Xeon)."]}}